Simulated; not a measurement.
{"formula": "Ru3PtAl4", "space_group": "R-3m", "property": "Bader charges", "method": {"name": "r²SCAN, with Bader's analysis of the density", "program": "our DFT code", "known_error": "In our tests on over 100 crystals, our DFT code's and VASP's mean charges of an element differed by 0.01 e in the median, and by about 0.3 e at most, in perchlorates, where our DFT code's match a calculation with all the electrons."}, "notes": ["Sites are numbered by element in the order of the structure's list, and are given only where an element's atoms differ by 0.05 e or more.", "A Bader charge is not an oxidation state: in a salt it's usually smaller, and in an alloy it also counts how the atoms share the space.", "Our own script averages the atoms' charges, and gives any maximum of the density on a bond between two like atoms of a non-metal or metalloid to those atoms.", "Electrons between the atoms, as in an electride, count as an atom's unless the density has a maximum there.", "The values leave out spin–orbit coupling."], "caution": "The crystal's structure or ground state is in some doubt; see the notes after the results.", "values": {"mean_charges_e": {"Ru": -2.05, "Pt": -2.34, "Al": 2.12}, "charges_of_unlike_sites_e": {"Ru1": -2.37, "Ru2": -1.89}, "mean_basin_volumes_Å3": {"Ru": 21.5, "Pt": 23.3, "Al": 4.8}}, "structure": {"cell": {"a": 4.227, "c": 20.742}, "sites": [["Ru", "3a", 0, 0, 0], ["Ru", "6c", 0, 0, 0.2474], ["Pt", "3b", 0, 0, 0.5], ["Al", "6c", 0, 0, 0.1218], ["Al", "6c", 0, 0, 0.3719]], "relaxed_in": "r²SCAN", "starting_structure": "a guess, made by putting other elements into another crystal's structure, and relaxing or resizing it with learned potentials"}, "ground_state": {"method": "r²SCAN", "program": "our DFT code", "energy_above_hull_meV_per_atom": 0, "magnetic_order": "none"}, "notes_on_the_results": {"notes": ["The remaining notes are on the crystal's structure and ground state.", "Learned potentials relaxed some other structures of this formula and put them higher, and DFT didn't calculate them, so one may still be lower."]}, "run_times": {"this_property": ["Our DFT code, r²SCAN single point with Bader charges (8 atoms, 864 k-points): 20 s on 4 vCPUs (AMD EPYC)."]}}